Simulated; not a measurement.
{"material": "Fddd RuAl₂(001) on P-3m1 BaMg₂Sb₂(0001)", "family": "junctions of semiconductors and insulators", "design": {"substrate": "BaMg2Sb2", "film": "RuAl2", "fit": 1}, "method": "One abrupt interface between two stoichiometric slabs in vacuum, at 0 K, with the film strained to the substrate. Each crystal was relaxed beforehand in r²SCAN+rVV10 in VASP. The learned potential PET-MAD ranked its faces and endings, and with D3 chose the arrangement, and but for a ferromagnet set the film's thinning and inner displacements and each slab's far face, which DFT holds as they are. r²SCAN+rVV10 in our DFT code (PAW, 480 eV, dipole correction) relaxed up to 6 Å on each side of the interface, and the same atoms of each slab alone, for up to three pairs of endings. The values are those of the pair with the highest work of separation less what its two cuts cost in the potential. Band edges are those of the unstrained bulk crystals in HSE06, plus any spin–orbit shift from r²SCAN in VASP, lined up by the atoms' potentials in each slab's middle, and followed to the interface along any field there.", "check_against_measurements": {"summary": "The valence offsets were compared with published measurements on 103 pairs, whatever face was measured, and the conduction offsets on 40, many of them derived from measured gaps. They were 0.91 and 0.93 eV off (root mean square). Half of the valence offsets were within 0.38 eV, but 19 missed by over 1 eV, and the worst by 3.9 eV. Sorted afterwards, those with a face that is said to be made neutral by a partly filled plane, or with a warning of a field, did no better than predicting no change, and those with a gap of over 6 eV were about 1.2 eV off. The work and the dipole are unchecked. About a fifth of the library was added after this comparison: most of its magnets, ordered alloys and semimetals, every crystal of over 24 atoms, and those with Pr, Nd or a noble gas.", "properties": {"valence offset": {"bar": "missed, with a mean error in a change of 0.92 eV, against a bar of 0.35 and 1.76 for predicting no change", "least_change_taken_as_resolved": "0.95 eV"}, "conduction offset": {"bar": "missed, with a mean error in a change of 0.70 eV, against a bar of 0.35 and 1.42 for predicting no change", "least_change_taken_as_resolved": "0.95 eV"}}}, "warnings": ["Nothing tests whether the two crystals would react, or whether this interface could be grown. Other faces, endings or oxygen contents can give very different values."], "caution": "Some of these results are doubtful; see the notes after them.", "substrate": {"formula": "BaMg2Sb2", "space_group": "P-3m1", "lattice_lengths_A": [4.776, 4.776, 8.149], "face": "(0001)", "cells_in_the_ending": 1, "outer_planes_before_relaxing": "Mg, Sb at 0.9 Å", "hse06_gap_eV": 1.17, "spin_orbit_coupling_included": true, "bare_ionisation_energy_eV": 4.19, "bare_electron_affinity_eV": 3.03}, "film": {"formula": "RuAl2", "space_group": "Fddd", "lattice_lengths_A": [4.699, 7.963, 8.772], "face": "(001)", "cells_in_the_ending": 1, "outer_planes_before_relaxing": "RuAl₂, RuAl₂ at 2.2 Å", "hse06_gap_eV": 0.59, "spin_orbit_coupling_included": true, "bare_ionisation_energy_eV": 4.38, "bare_electron_affinity_eV": 3.79}, "fit": "1 cell of RuAl₂(001) on 1 of BaMg₂Sb₂(0001), with [1-10] along [11-20], in 19.8 Å² and 48 atoms; the film is strained by +3.9% and +1.6% in the plane and −1.0% along its normal", "values": {"valence_offset_eV": 1.19, "conduction_offset_eV": 0.62, "work_of_separation_J_per_m2": 1.62, "shortest_distance_across_A": 2.69, "interface_dipole_eV": 1.38, "alignment": "a broken gap (type III), with the lower conduction edge in BaMg₂Sb₂ and the higher valence edge in RuAl₂"}, "standard_errors": {"valence_offset_eV": 0.2, "conduction_offset_eV": 0.2}, "definitions": {"valence_offset_eV": "The film's valence edge less the substrate's.", "conduction_offset_eV": "The film's conduction edge less the substrate's.", "work_of_separation_J_per_m2": "The energy to part the interface into two relaxed slabs, with the film still strained.", "shortest_distance_across_A": "The shortest distance between an atom of the substrate and one of the film.", "interface_dipole_eV": "How far joining raises the film's levels against the substrate's, from where a common vacuum level puts them.", "standard_errors": "Rough allowances for tied endings, a field in a slab or charge in r²SCAN's bands. They aren't statistical, and leave out the method's own error."}, "search": ["the learned potential PET-MAD, with D3's dispersion, relaxed 32 placings, and has a work of separation of 1.66 J/m² for this one", "BaMg₂Sb₂ ends, before relaxing and in one cell of its face, in Mg, Sb at 0.9 Å", "RuAl₂ ends, before relaxing and in one cell of its face, in RuAl₂, RuAl₂ at 2.2 Å"], "other_endings": [], "bonding": "shortest distance across 2.69 Å (Ru–Mg, the film's atom first); contacts within 1.17 times their covalent radii and 0.7 Å of both atoms' shortest: Ru–Mg 5.1 per nm² at 2.69 Å, Al–Mg 5.1 per nm² at 2.75 Å, Ru–Sb 5.1 per nm² at 3.02 Å, Al–Sb 5.1 per nm² at 3.03 Å", "structure": {"cell_A": [[4.776, 0.0, 0.0], [-2.388, 4.136, 0.0], [0.0, 0.0, 60.48]], "symbols": "Mg Sb Ba Sb Mg Mg Sb Ba Sb Mg Mg Sb Ba Sb Mg Ru Al Al Ru Al Al Ru Al Al Ru Al Al Ru Al Al Ru Al Al Ru Al Al Ru Al Al Ru Al Al Ru Al Al Ru Al Al", "substrate_atoms": 15, "positions_from_the_learned_potential_A": [[2.38, 1.38, 7.32], [-0.0, 2.76, 7.85], [0.0, 0.0, 10.16], [2.39, 1.38, 12.34], [0.0, 2.76, 13.22], [2.39, 1.38, 15.24], [0.0, 2.76, 16.11], [0.0, 0.0, 18.3], [2.39, 1.38, 20.49], [0.0, 2.76, 21.37], [2.39, 1.38, 23.39], [0.0, 2.76, 24.26], [-0.0, 0.01, 26.39], [2.39, 1.4, 28.7], [-0.0, 2.85, 29.14], [-1.07, 2.24, 52.98], [1.32, 3.57, 53.16], [1.32, 0.91, 53.16], [1.32, 2.24, 50.87], [3.66, 0.87, 50.94], [-1.03, 3.6, 50.94], [2.51, 0.17, 48.73], [0.16, 1.52, 48.76], [2.47, 2.95, 48.76], [0.12, 0.17, 46.59], [0.08, 2.95, 46.59], [2.55, 1.52, 46.59], [-1.07, 2.24, 44.42], [1.35, 3.59, 44.42], [1.27, 0.88, 44.42], [1.31, 2.24, 42.25], [3.66, 0.88, 42.24], [-1.04, 3.59, 42.25], [2.51, 0.17, 40.07], [0.16, 1.52, 40.07], [2.47, 2.95, 40.07], [0.12, 0.17, 37.9], [0.08, 2.95, 37.9], [2.55, 1.52, 37.9], [-1.07, 2.24, 35.75], [1.36, 3.57, 35.76], [1.28, 0.86, 35.72], [1.33, 2.25, 33.59], [3.61, 0.86, 33.62], [-1.07, 3.56, 33.52], [2.52, 0.16, 31.42], [0.16, 1.49, 31.53], [2.45, 2.91, 31.27]], "relaxed_positions_A": [[2.38, 1.38, 7.32], [-0.0, 2.76, 7.85], [0.0, 0.0, 10.16], [2.39, 1.38, 12.34], [0.0, 2.76, 13.22], [2.39, 1.38, 15.24], [0.0, 2.76, 16.11], [0.0, 0.0, 18.3], [2.39, 1.38, 20.49], [0.0, 2.76, 21.37], [2.39, 1.38, 23.39], [0.0, 2.76, 24.26], [-0.01, 0.0, 26.43], [2.37, 1.39, 28.68], [-0.02, 2.85, 29.17], [-1.05, 2.26, 53.01], [1.34, 3.59, 53.18], [1.33, 0.93, 53.19], [1.33, 2.26, 50.89], [3.68, 0.9, 50.96], [-1.02, 3.63, 50.97], [2.53, 0.19, 48.76], [0.18, 1.54, 48.78], [2.49, 2.97, 48.78], [0.13, 0.19, 46.62], [0.1, 2.97, 46.61], [2.56, 1.55, 46.62], [-1.06, 2.26, 44.44], [1.37, 3.61, 44.44], [1.29, 0.9, 44.44], [1.33, 2.26, 42.27], [3.68, 0.91, 42.27], [-1.02, 3.61, 42.27], [2.52, 0.19, 40.1], [0.18, 1.54, 40.1], [2.49, 2.97, 40.1], [0.13, 0.19, 37.93], [0.1, 2.97, 37.93], [2.56, 1.55, 37.93], [-1.06, 2.26, 35.76], [1.38, 3.6, 35.78], [1.3, 0.89, 35.75], [1.33, 2.27, 33.6], [3.61, 0.88, 33.64], [-1.08, 3.6, 33.55], [2.54, 0.15, 31.44], [0.17, 1.46, 31.54], [2.47, 2.9, 31.31]], "largest_force_eV_per_A": 0.01}, "notes_on_the_results": {"warnings": ["The slab of RuAl₂ carries a field, by which its levels are put 0.18 eV lower at the interface than in its middle. The values are less sure for that.", "Alone, the slab of RuAl₂ has states deep in its gap, as a face that isn't fully reconstructed does. Its bare levels, the dipole and the work may therefore be far from a real surface's.", "In r²SCAN's narrower gaps the two crystals' bands overlap, so charge that passes between them may make the offsets too small."]}, "run_times": ["structure search with the learned potential PET-MAD and D3 (48 atoms): 76 s on 16 vCPUs (AMD EPYC).", "r²SCAN+rVV10 potentials and edges of a bulk crystal in our DFT code, 2 runs (5 to 6 atoms): 6 s each on 16 vCPUs (AMD EPYC).", "HSE06 band edges of a bulk crystal in our DFT code, 2 runs (5 to 6 atoms): 8 to 12 s each on 16 vCPUs (AMD EPYC, Intel Xeon).", "r²SCAN+rVV10 relaxation of a slab in our DFT code, 3 runs (15 to 48 atoms): 18 to 132 s each on 16 vCPUs (AMD EPYC, Intel Xeon).", "r²SCAN+rVV10 single point of a slab in our DFT code, 3 runs (15 to 48 atoms): 14 to 92 s each on 16 vCPUs (AMD EPYC, Intel Xeon)."]}